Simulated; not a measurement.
{"reaction": "SiF4 + HCOOH → SiF3OCHO + HF", "what": "Protolysis in the gas: the HCOO of HCOOH takes the place of F on Si, and that leaves with its H.", "about": "One reaction of two uncharged molecules in the gas. The first is a precursor for atomic layer or chemical vapour deposition, a fragment of one or the product of its earlier exchanges, and the other a co-reactant, etchant, by-product or radical that it may meet. Such reactions run where doses overlap, and are only analogues of those on a surface. The reaction was listed by rule, so the same pair may react faster in another way, and its molecules may never have been made. Each is taken as a monomer, though some, such as BH3 and many of Al's, dimerise. Formulas show which atoms are joined, and no multiple bonds.", "method": {"program": "PySCF 2.15.1, in Gaussian basis sets with density fitting. Elements beyond Kr have scalar-relativistic core potentials, and lighter ones no relativity.", "search": "The learned potential OrbMol-v2 searched each molecule's shapes, conformers and spins. It sought the path from random guesses with the bonds half made, and by drawing the free molecules together, and followed each saddle down on both sides. Isomers of one complex are taken to interconvert freely.", "structures": "The lowest few forms of each molecule and the lowest path's saddles were relaxed in ωB97X-D3(BJ), in def2-TZVP with def2-SVP on C and H. So were that path's intermediates, and the reactants' complex and the deepest one where the potential binds them by over 34 kJ/mol, in one whole spin. That functional also gave the harmonic vibrations (by finite differences), the dipoles, the Mayer bond orders and the Hirshfeld charges, whose free atoms are spherical, spin-restricted Hartree–Fock ones.", "energies": "Single points on those structures in def2-TZVPD, with no counterpoise correction. ωB97M-V is the main method, and each molecule has the spin that is lowest in it. Open shells are unrestricted, and so is a singlet saddle, pair's complex or molecule with a partly filled d shell, where ωB97X-D3(BJ) finds that lower. Those states were tested for stability only in that functional, from which the others start. The d⁰ molecules of Cr, Ru and Os were tested too, unless a doubt says otherwise, but are taken as open shells only where all four functionals prefer that by 8 kJ/mol or more, since exact exchange favours it. Other singlet molecules are restricted and untested. r²SCAN has no exact exchange, and usually puts barriers too low. Spin–orbit coupling is left out, but for the levels of free O, OH and halogen atoms, which are from separate first-order PBE0 runs in our DFT code.", "CCSD(T)": "On restricted Hartree–Fock orbitals with a frozen core, in def2-TZVPP, plus MP2's change on going to def2-QZVPP. It isn't extrapolated to a complete basis. Transition metals' outer s and p shells, and the d shells of Ga to Br and In to I, are correlated in these valence bases with no counterpoise correction, which overbinds their saddles and complexes (by up to 26 kJ/mol, or 39%, in a few tests in MP2).", "thermal_terms": "Ideal gases at 1 bar, of rigid rotors with unscaled harmonic vibrations, each in one conformer. The entropy of modes under about 100 cm⁻¹ is damped by Grimme's formula. All the methods share these terms.", "rates": "Transition-state theory from the free reactants over each saddle, with Eckart's tunnelling. That is in series with their meeting, as hard spheres 5 Å across, and with the products' parting, by detailed balance with such a meeting (or for a single product, with its falling apart at kT/h). They're forward rates, in the limit of high pressure, with any complex in a steady state. An error of 10 kJ/mol changes one eightfold at 300 °C. The shared entropies' error can be tenfold too, and isn't in the spread."}, "known_errors": ["Against measurements on small molecules, ωB97M-V missed three of our five marks. Its reaction enthalpies are off by 7 kJ/mol on average (8%) in 27 cases with no transition metal, which passed, and by 20 (24%) in 14 with one, which missed. Its 16 rates of abstraction are off threefold on average, which passed. Its 12 other rates are off twentyfold, and their changes between like cases by 106%, which missed. The worst are its only two of transition metals: Ti(NMe2)4 with NH3 is ten million times too slow, for no known reason, and Fe(CO)4 with H2, which changes spin, 20,000 times too fast. Its 20 activation energies are off by 7 kJ/mol (42%), which missed. In that order CCSD(T), which lacks that Ti case, is off by 6%, 16%, elevenfold, eightfold and 21%. Four more cases have no calculated rate. Nearly all the rates are of silanes and germanes, and none is of Mo, W, Ru, Rh or Ir, nor of an exchange between centres, a silylation, an addition to an oxo or a transfer of O.", "In 47 random cases with a rate, most of them small, a separate search from other random starts gave one over ten times higher in 1 (2%), by 300,000 times, and over ten times lower in 2.", "DFT refines only the potential's lowest saddle for a stage, unless that fails. "], "molecules": {"SiF4": {"spin": "singlet", "reacting_bonds": ["Si–F 1.57 Å, order 1.20"], "charges_e": ["Si +0.69"], "dipole_D": 0.0, "symmetry_number": 12}, "HCOOH": {"spin": "singlet", "reacting_bonds": ["H–O 0.97 Å, order 0.95"], "dipole_D": 1.52, "symmetry_number": 1}, "SiF3OCHO": {"spin": "singlet", "reacting_bonds": ["Si–O 1.65 Å, order 1.10; summed over that group's 2 donor atoms, 1.17"], "charges_e": ["Si +0.66"], "dipole_D": 2.16, "symmetry_number": 1}, "HF": {"spin": "singlet", "reacting_bonds": ["H–F 0.93 Å, order 0.97"], "dipole_D": 1.9, "symmetry_number": 1}}, "reaction_enthalpy_at_298_K_kJ_mol": {"ωB97M-V": 54.3, "PW6B95-D3(BJ)": 56.6, "PBE0-D3(BJ)": 55.6, "r²SCAN-D4": 58.7, "CCSD(T)": 55.0, "range": "4.4 kJ/mol, 8% of their mean size", "signs": "agree"}, "of_which_zero_point_kJ_mol": -7.7, "reaction_entropy_at_298_K_J_mol_K": -3.4, "ωB97M-V_reaction_free_energy_at_1_bar_kJ_mol": {"100 °C": 55.9, "200 °C": 56.4, "300 °C": 56.8, "400 °C": 57.1}, "paths": [{"whole_spin": "singlet", "tries": 192, "path": "The lowest found. A lower one may exist.", "stages": [{"saddle_between": "the reactants' complex and the products' complex, by descents in DFT", "imaginary_mode_cm-1": "172i", "enthalpy_over_the_free_reactants_at_298_K_kJ_mol": {"ωB97M-V": 43.1, "PW6B95-D3(BJ)": 45.4, "PBE0-D3(BJ)": 40.9, "r²SCAN-D4": 35.6, "CCSD(T)": 56.6, "range": "21.0 kJ/mol, 47% of their mean size", "signs": "agree"}, "of_which_zero_point_kJ_mol": -0.4, "entropy_at_298_K_J_mol_K": -162.8, "parting": ["Si–F 1.99 Å, order 0.51", "H–O 1.29 Å, order 0.40"], "forming": ["Si–O 1.72 Å, order 0.87", "H–F 1.07 Å, order 0.61"], "charge_on_the_first_reactants_atoms_e": -0.16, "structure_Å": "F 0.00 0.00 0.00; Si 0.45 0.04 -1.51; F -1.43 -0.53 -1.81; F 1.95 0.56 -1.31; F 0.76 -1.27 -2.34; O 0.02 1.44 -2.42; C -1.04 1.87 -3.02; H -0.91 2.85 -3.51; O -2.13 1.30 -3.07; H -1.93 0.22 -2.40"}]}], "rates": {"°C": [100, 200, 300, 400], "log10_rate_constant_cm3_per_molecule_and_s": {"ωB97M-V": [-21.0, -19.6, -18.6, -17.9], "PW6B95-D3(BJ)": [-21.3, -19.8, -18.8, -18.1], "PBE0-D3(BJ)": [-20.7, -19.3, -18.4, -17.8], "r²SCAN-D4": [-19.9, -18.7, -17.9, -17.4], "CCSD(T)": [-22.9, -21.1, -19.9, -19.0], "range": [3.0, 2.4, 2.0, 1.6]}, "ωB97M-V_log10_chance_per_collision": [-11.6, -10.2, -9.3, -8.7], "ωB97M-V_limited_at_300_°C_by": "a saddle", "ωB97M-V_tunnelling_factor_at_the_highest_saddle": [1.0, 1.0, 1.0, 1.0]}, "run_times": ["search over shapes, conformers and spins, with the learned potential OrbMol-v2, 4 runs (2 to 8 atoms): 12 to 26 s each on 4 vCPUs (AMD EPYC).", "ωB97X-D3(BJ) relaxations and vibrations, and single points in four functionals, in PySCF, 2 runs (5 to 8 atoms): 58 to 273 s each on 8 vCPUs (AMD EPYC).", "ωB97X-D3(BJ) relaxations and vibrations, and single points in four functionals, in PySCF, 2 runs (2 to 5 atoms): 10 to 63 s each on 4 vCPUs (AMD EPYC).", "search for a reaction's path, with the learned potential OrbMol-v2, 2 runs (10 atoms): 196 to 411 s each on 16 vCPUs (AMD EPYC).", "ωB97X-D3(BJ) saddle search and vibrations, and single points in four functionals, in PySCF (10 atoms): 1,389 s on 8 vCPUs (AMD EPYC).", "CCSD(T) in a triple-zeta basis, and MP2 in that and a quadruple-zeta one, in PySCF (10 atoms): 1,788 s on 16 vCPUs (AMD EPYC).", "CCSD(T) in a triple-zeta basis, and MP2 in that and a quadruple-zeta one, in PySCF, 2 runs (5 to 8 atoms): 86 to 640 s each on 8 vCPUs (AMD EPYC).", "CCSD(T) in a triple-zeta basis, and MP2 in that and a quadruple-zeta one, in PySCF, 2 runs (2 to 5 atoms): 4 to 26 s each on 4 vCPUs (AMD EPYC)."]}